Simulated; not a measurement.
{"property": "nucleation of a metal on a surface: a small cluster, flat against heaped", "metal": "Mn", "atoms": 4, "substrate": "Ru(0001), with a quarter layer of O in hcp hollows (2×2)", "series": ["Mn clusters on Ru(0001), with a quarter layer of O in hcp hollows (2×2), by the number of atoms", "Clusters of 4 atoms on Ru(0001), with a quarter layer of O in hcp hollows (2×2), by the metal", "Clusters of 4 Mn atoms, by the substrate"], "slab": "The slab was cut from the bulk crystal, with 4 atomic layers. The lowest 2 are held at the bulk's places. Its cell has 68 atoms.", "method": "Plane-wave PAW DFT, with a dipole correction, a 3×3 k-mesh and 0.15 eV of Gaussian smearing, from which the energies are extrapolated to none. r²SCAN+rVV10 (cutoff 570 eV) chose the structures. RPBE (510 eV) and PBEsol (510 eV) relaxed those again wherever they give a value, with no wider search. All are on r²SCAN+rVV10's lattice. In the DFT code each final energy had a search for lower electronic states with collinear spins, which doesn't try every magnetic order. There is no spin–orbit, zero-point or thermal term, and no vibrations were calculated. The free atom is in each method's lowest state, which needn't be the real atom's.", "search": "The learned potentials PET-MAD-S v1.6.0 and PET-OMat-S v1.0.0 (with D3) and a third one relaxed 450 random, grown and altered starts, and any that split or came within 4.3 Å of its periodic image was dropped. r²SCAN+rVV10 at 450 eV on a 2×2 k-mesh shifted off Γ began to relax 22 of their low structures, and went on with 7, of which 3 had the full settings. A potential also chose some of the relaxations' steps, but every structure here ends on DFT's own forces (at most 0.06 eV/Å, or 0.08 in the other relaxed methods).", "definitions": "A cluster is heaped if an atom sits on top of others, or stands over 1.2 Å above one and clearly further from the slab, so an upright one counts. Any other is called flat, and can be tilted, puckered or even three-dimensional. Either may be a saddle. One under which a bond of the slab has parted counts apart, as reacted. Reactions, alloying and defects weren't searched for. But for their difference, the energies are of the lower of flat and heaped, and a positive binding is a gain.", "known_errors": "This method missed our own marks against measurements. In r²SCAN+rVV10, dimers' binding on metals had a median error of 47% (0.09 eV; always guessing the measured median gives 34%), too strong in 6 of 14, with the right sign in 10 of 11 changes over 0.1 eV. Lone atoms' binding, nearly all on metals, had a median error of 26% (0.53 eV; always guessing the measured median gives 15%), too strong in 21 of 26, with the right sign in 48 of 62 changes over 0.1 eV. Whether the flat cluster of six is the lower gave the observed wetting in 50 of 59 pairs, and wrongly said 'wets' in 9 and 'does not wet' in 0, while guessing that metals alone are wetted gets 50. No nitride, silica or passivated face was among these. A search of twice the effort from another seed, on 25 random pairs of this sort, ended over 0.1 eV lower for 8 of 129 structures and as much higher for 1 (by at most 1.2 eV, or 11% of that one's binding against free atoms). It found 6 forms that the first hadn't, and missed 3. With a denser mesh (and a metal one layer thicker) or a wider sheet, the binding per atom of 12 clusters of four against free atoms moved by at most 0.09 eV (2%). Heaped less flat moved by at most 0.11 eV (10% of its mean size), but for one case whose new search missed the lowest heap, by 2.0 eV.", "doubts": ["Some of these results are doubtful; see the notes after them."], "energies_eV": {"heaped less flat, for the whole cluster (positive if flat is lower)": {"r²SCAN+rVV10": 1.42, "RPBE": 1.07, "PBEsol": 1.34}, "binding per atom, against lone adatoms": {"r²SCAN+rVV10": 0.22, "RPBE": 0.31, "PBEsol": 0.4}, "binding of the last atom, against a lone adatom": {"r²SCAN+rVV10": 0.18, "RPBE": 0.42, "PBEsol": 0.55}, "binding per atom, against free atoms": {"r²SCAN+rVV10": 3.44, "RPBE": 2.84, "PBEsol": 3.89}, "binding against two clusters, of 2 and 2 atoms": {"r²SCAN+rVV10": 0.17, "RPBE": 0.47, "PBEsol": 0.7}}, "agreement_on_the_sign": {"heaped less flat, for the whole cluster (positive if flat is lower)": "all 3 methods agree", "binding per atom, against lone adatoms": "all 3 methods agree"}, "reacted_over_the_lowest_intact_in_r²SCAN+rVV10_eV": -2.18, "structures_in_r²SCAN+rVV10": {"surface_cell_ang": [[10.79, 0.0], [-5.39, 9.34]], "flat": {"shape": "planar", "raised_atoms": 0, "distances_between_neighbours_ang": [2.63, 2.64, 2.65, 2.71, 2.72], "each_atom's_nearest_in_the_slab_ang": ["Ru 2.56, Ru 2.60, Ru 2.61", "O 1.92", "O 1.92", "O 1.94"], "heights_over_the_clean_slab's_highest_atom_but_H_ang": [0.99, 1.1, 1.11, 1.07], "largest_move_of_a_slab_atom_but_H_ang": 0.24, "bader_charge_e": 2.28, "atoms'_Hirshfeld_moments_muB": [4.4, -4.0, -4.0, 4.4], "moment_of_the_cell_muB": -0.5, "work_function_eV": 4.04, "binding_within_the_cluster_lifted_off_and_frozen_eV": 3.34, "binding_of_that_frozen_cluster_to_the_slab_eV": 10.43, "distance_to_its_periodic_image_ang": 7.1, "atoms_from_its_middle_ang": ["Mn 2.04 1.16 -0.08", "Mn 0.64 -1.17 0.04", "Mn -0.67 1.14 0.04", "Mn -2.01 -1.13 0.00"], "nearest_slab_atoms_ang": ["O -0.83 2.81 -0.88", "O 2.02 -2.13 -0.88", "O -3.48 -2.01 -0.90", "Ru 3.29 1.89 -2.18", "Ru 2.02 -0.37 -2.18", "Ru 0.69 1.93 -2.18", "Ru -0.70 -0.40 -2.18", "Ru -3.44 -0.34 -2.19", "Ru -2.01 -2.81 -2.19", "Ru 0.57 -2.81 -2.18", "Ru -2.15 1.90 -2.18", "O 4.74 2.73 -1.05"]}, "heaped": {"shape": "three-dimensional", "raised_atoms": 1, "distances_between_neighbours_ang": [2.56, 2.56, 2.59, 2.6, 2.89, 2.92], "each_atom's_nearest_in_the_slab_ang": ["O 1.96", "O 4.12", "O 1.94", "O 1.97"], "heights_over_the_clean_slab's_highest_atom_but_H_ang": [1.07, 3.18, 1.08, 1.08], "largest_move_of_a_slab_atom_but_H_ang": 0.17, "bader_charge_e": 1.87, "atoms'_Hirshfeld_moments_muB": [4.1, 4.7, -4.1, -4.2], "moment_of_the_cell_muB": 0.3, "work_function_eV": 3.74, "binding_within_the_cluster_lifted_off_and_frozen_eV": 3.93, "binding_of_that_frozen_cluster_to_the_slab_eV": 8.43, "distance_to_its_periodic_image_ang": 8.0, "atoms_from_its_middle_ang": ["Mn -0.41 1.51 -0.53", "Mn 0.11 -0.39 1.57", "Mn -1.27 -0.93 -0.52", "Mn 1.56 -0.19 -0.52"], "nearest_slab_atoms_ang": ["O -2.84 -1.56 -1.46", "O -0.10 3.22 -1.44", "O 2.65 -1.53 -1.46", "Ru 2.65 0.10 -2.78", "Ru -1.51 2.38 -2.75", "Ru -1.39 -2.35 -2.75", "Ru -0.08 0.04 -2.74", "Ru -2.79 0.13 -2.70", "Ru 1.35 2.34 -2.69", "Ru 1.18 -2.33 -2.69"]}, "reacted": {"shape": "planar", "distances_between_neighbours_ang": [2.81, 2.81, 3.15, 3.23], "each_atom's_nearest_in_the_slab_ang": ["O 1.87", "O 1.85, O 1.90", "O 1.92, O 2.01", "O 1.95"], "heights_over_the_clean_slab's_highest_atom_but_H_ang": [0.84, 1.05, 0.98, 0.89], "slab_bonds_parted": {"O–Ru": 5}, "largest_move_of_a_slab_atom_but_H_ang": 2.57, "bader_charge_e": 3.93, "atoms'_Hirshfeld_moments_muB": [4.2, 3.8, 4.1, 4.2], "moment_of_the_cell_muB": 16.1, "work_function_eV": 4.1, "distance_to_its_periodic_image_ang": 4.8, "atoms_from_its_middle_ang": ["Mn 2.24 -2.56 -0.10", "Mn 0.69 0.26 0.11", "Mn -2.06 -0.31 0.04", "Mn -0.86 2.61 -0.05"], "nearest_slab_atoms_ang": ["O 2.26 -0.70 0.08", "O -0.89 0.93 0.94", "O -3.12 -1.85 -0.68", "Ru 3.56 -2.85 -2.17", "Ru -2.00 1.86 -2.13", "Ru -3.31 -0.42 -2.15", "Ru 0.72 -2.85 -2.12", "Ru -0.58 4.24 -2.11", "Ru -0.56 -0.47 -2.13", "Ru 0.81 1.88 -2.06", "Ru 2.16 -0.46 -2.07", "Ru 2.17 -5.10 -2.11", "Ru -1.87 -2.82 -2.05"]}}, "lone_adatom": {"binding_against_the_free_atom_eV": {"r²SCAN+rVV10": 3.23, "RPBE": 2.54, "PBEsol": 3.49}, "in_r²SCAN+rVV10": {"each_atom's_nearest_in_the_slab_ang": ["O 2.03"], "heights_over_the_clean_slab's_highest_atom_but_H_ang": [0.93], "largest_move_of_a_slab_atom_but_H_ang": 0.16, "bader_charge_e": 0.82, "atoms'_Hirshfeld_moments_muB": [4.6], "moment_of_the_cell_muB": 2.5, "work_function_eV": 4.5}}, "free_atom's_unpaired_electrons": {"r²SCAN+rVV10": 5.0, "RPBE": 5.0, "PBEsol": 5.0}, "clean_slab_in_r²SCAN+rVV10": {"work_function_eV": 5.3}, "other_runs": "Those of the lone adatom, the clean slab and the other references are in this pair's record of two atoms, and each smaller cluster's in its own.", "notes_on_the_results": {"doubts": ["With 4 Mn a learned potential gave a lower structure that came too near its periodic image, such as an endless chain, so a larger cell may hold a lower and longer shape.", "With 2, 3 and 4 Mn a reacted structure lies lower in r²SCAN+rVV10, so the intact ones that the energies use are only metastable.", "The clean slab is magnetic in r²SCAN+rVV10, which may be an artefact, and the energies there include whatever of that magnetism the metal quenches."]}, "run_times": ["relaxations with a learned potential, and not DFT, 5 runs (72 atoms): 1 to 14 s each on one shared H100.", "search for a cluster's structures on the learned potential PET-MAD-S v1.6.0 (72 atoms): 500 s on 8 vCPUs (Intel Xeon).", "search for a cluster's structures on the learned potential PET-OMat-S v1.0.0 (72 atoms): 435 s on 8 vCPUs (AMD EPYC).", "r²SCAN+rVV10 points of a first look at a cluster, in the DFT code, 10 runs (72 atoms): 368 to 1,587 s each on 8 vCPUs (AMD EPYC, AMD EPYC 9755, Intel Xeon).", "r²SCAN+rVV10 points of a first look at a cluster (first steps chosen on PET-MAD-S v1.6.0, corrected to them), in the DFT code, 5 runs (72 atoms): 514 to 1,374 s each on 8 vCPUs (AMD EPYC, AMD EPYC 9755, Intel Xeon).", "r²SCAN+rVV10 points of a first look at a cluster (first steps chosen on PET-OMat-S v1.0.0, corrected to them), in the DFT code, 7 runs (72 atoms): 372 to 795 s each on 8 vCPUs (AMD EPYC 9755, Intel Xeon).", "r²SCAN+rVV10 points that relax a cluster, in the DFT code, 3 runs (72 atoms): 210 to 363 s each on 8 vCPUs (AMD EPYC, AMD EPYC 9755, Intel Xeon).", "r²SCAN+rVV10 points that relax a cluster (first steps chosen on PET-MAD-S v1.6.0, corrected to them), in the DFT code (72 atoms): 3,823 s on 8 vCPUs (Intel Xeon).", "r²SCAN+rVV10 points that relax a cluster (first steps chosen on PET-OMat-S v1.0.0, corrected to them), in the DFT code, 2 runs (72 atoms): 994 to 1,274 s each on 8 vCPUs (AMD EPYC 9755).", "r²SCAN+rVV10 points that relax a cluster, with the search for lower states, in the DFT code, 2 runs (72 atoms): 2,007 to 7,677 s each on 16 vCPUs (AMD EPYC, Intel Xeon).", "r²SCAN+rVV10 points that relax a cluster, with the search for lower states (first steps chosen on PET-OMat-S v1.0.0, corrected to them), in the DFT code (72 atoms): 7,568 s on 16 vCPUs (Intel Xeon).", "RPBE points that relax a cluster, with the search for lower states, in the DFT code (72 atoms): 903 s on 16 vCPUs (AMD EPYC).", "PBEsol points that relax a cluster, with the search for lower states, in the DFT code (72 atoms): 935 s on 16 vCPUs (AMD EPYC).", "r²SCAN+rVV10 single points of a cluster lifted off its slab, with the search for lower states, in the DFT code, 2 runs (4 atoms): 324 to 705 s each on 8 vCPUs (Intel Xeon).", "RPBE points that relax a cluster, with the search for lower states (first steps chosen on PET-OMat-S v1.0.0, corrected to them), in the DFT code (72 atoms): 1,068 s on 16 vCPUs (AMD EPYC).", "PBEsol points that relax a cluster, with the search for lower states (first steps chosen on PET-OMat-S v1.0.0, corrected to them), in the DFT code (72 atoms): 5,161 s on 16 vCPUs (Intel Xeon)."]}